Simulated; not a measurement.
{"material": "Im-3m Ta(100) on Pa-3 MgTe₂(100)", "family": "metals on semiconductors and insulators", "design": {"substrate": "MgTe2", "film": "Ta", "fit": 1}, "method": "One abrupt interface between two stoichiometric slabs in vacuum, at 0 K, with the film strained to the substrate. Indices are on the axes of each space group's standard setting. Each crystal was relaxed beforehand in r²SCAN+rVV10 in VASP. The learned potential PET-MAD ranked its faces and endings, and with D3 chose the arrangement, and but for magnetic metals and some other magnets set the film's thinning and inner displacements and each slab's far face, which DFT holds as they are. r²SCAN+rVV10 in our DFT code (PAW, 480 eV, dipole correction) relaxed up to 6 Å on each side of the interface, and the same atoms of each slab alone, for up to three pairs of endings. The values are those of the pair with the highest work of separation less the cost of its two cuts, which is the potential's less what the bare slabs gain in DFT. Band edges are those of the unstrained bulk crystals in HSE06, plus any spin–orbit shift from r²SCAN in VASP, lined up by the atoms' potentials in each slab's middle, and followed to the interface along any field there.", "check_against_measurements": {"summary": "The barriers were compared with published measurements on 249 pairs, whatever face was measured and with a pair's two barriers related by its measured gap, and were 0.45 eV off for electrons and 0.53 for holes (root mean square), with the largest misses on wide gaps. Their differences between two substrates under one metal beat predicting none, though for electrons only narrowly without the gaps of over 5 eV, but those between two metals on one substrate didn't: they were 0.44 eV off against 0.38, though 70% of those measured at 0.2 eV or more had the right sign. The works were compared with those of 62 pairs, mostly from liquid drops on ceramics or glass and then raised by 28% (the median by which the solid metals' calculated surface energies exceed their liquids' measured surface tensions), and were 0.76 J/m² too high on average, most of all on nitrides, SiC and diamond, and their differences were worse than predicting none (1.04 against 0.54 J/m²). The dipole is unchecked. Where two metals' barriers were calculated to differ by 0.65 eV or more, the measured difference was typically a third of that, so a ranking of metals is the calculation's, and may not hold in real contacts. The 25 electron barriers that were calculated at 0.6 eV or less, with 1.5 eV or more for holes, were 0.5 eV too low on average. About a fifth of the library was added after this comparison: most of its magnets, ordered alloys and semimetals, every crystal of over 24 atoms, and those with Pr, Nd or a noble gas. Eleven electron barriers with those metals, seven of them Cr's, were then 0.77 eV off, or 0.43 without Cr on BN, which was 2.2 eV too low. Three more were stopped unfinished.", "properties": {"electron barrier": {"bar": "missed, with an error in a change of substrate of 0.63 eV, against a bar of 0.40 and 1.31 for predicting no change", "least_change_taken_as_resolved": "0.65 eV"}, "hole barrier": {"bar": "missed, with an error in a change of substrate of 0.80 eV, against a bar of 0.40 and 1.71 for predicting no change", "least_change_taken_as_resolved": "0.8 eV"}}, "failed": {"a barrier's change between two metals on one substrate": "an error of 0.44 eV, against a bar of 0.40 and 0.38 for predicting no change", "work of separation": "an error in a change of 1.04 J/m², against a bar of 0.45 and 0.54 for predicting no change"}}, "known_limit": "Against measurements of liquid metals on crystals with a gap, this method's works of separation did worse than predicting no change. They are those of ideal, clean faces, and can be many times the measured ones, above all on diamond, SiC and nitrides.", "warnings": ["Nothing tests how far the two crystals would react in time, or whether this interface could be grown. Other faces, endings or oxygen contents can give very different values."], "caution": "Some of these results are doubtful; see the notes after them.", "substrate": {"formula": "MgTe2", "space_group": "Pa-3", "lattice_lengths_A": [7.043, 7.043, 7.043], "face": "(100)", "cells_in_the_ending": 1, "outer_planes_before_relaxing": "Te₂, Mg₂ at 0.8 Å, Te₂ at 1.6 Å", "on_the_relaxed_bare_face": "each element's outermost atom lies at a depth of 0.0 Å for Te and 1.1 Å for Mg", "hse06_gap_eV": 1.74, "r2scan_rvv10_gap_without_spin_orbit_coupling_eV": 1.33, "spin_orbit_coupling_included": true, "bare_ionisation_energy_eV": 5.52, "bare_electron_affinity_eV": 3.78}, "film": {"formula": "Ta", "space_group": "Im-3m", "lattice_lengths_A": [3.294, 3.294, 3.294], "face": "(100)", "cells_in_the_ending": 1, "outer_planes_before_relaxing": "Ta, Ta at 1.6 Å", "note": "The lattice lengths are the unstrained crystal's, and the bare levels the strained film's.", "bare_work_function_eV": 3.91}, "fit": "9 cells of Ta(100) on 2 of MgTe₂(100), with [010] along [011], in 99.2 Å² and 147 atoms; the film is strained by +0.8% and +0.8% in the plane and −1.0% along its normal", "values": {"electron_barrier_eV": 0.95, "hole_barrier_eV": 0.8, "work_of_separation_J_per_m2": 2.81, "shortest_distance_across_A": 2.77, "interface_dipole_eV": -0.81}, "standard_errors": {}, "definitions": {"electron_barrier_eV": "The substrate's conduction edge less the Fermi level.", "hole_barrier_eV": "The Fermi level less the substrate's valence edge.", "work_of_separation_J_per_m2": "The energy to part the interface into two relaxed slabs, with the film still strained.", "shortest_distance_across_A": "The shortest distance between an atom of the substrate and one of the film.", "interface_dipole_eV": "How far joining raises the film's levels against the substrate's, from where a common vacuum level puts them."}, "search": ["the learned potential PET-MAD, with D3's dispersion, relaxed 32 placings, and has a work of separation of 2.82 J/m² for this one", "MgTe₂ ends, before relaxing and in one cell of its face, in Te₂, Mg₂ at 0.8 Å, Te₂ at 1.6 Å"], "other_endings": [], "bonding": "shortest distance across 2.77 Å (Ta–Te, the film's atom first); contacts within 1.17 times their covalent radii and 0.7 Å of both atoms' shortest: Ta–Te 28.2 per nm² at 2.77–3.26 Å, Ta–Mg 2.0 per nm² at 3.28–3.36 Å", "structure": {"cell_A": [[7.043, 7.043, 0.0], [-7.043, 7.043, 0.0], [0.0, 0.0, 48.0]], "symbols": "Te Te Mg Mg Te Te Te Te Mg Mg Te Te Te Te Mg Mg Te Te Te Te Mg Mg Te Te Te Te Mg Mg Te Te Te Te Mg Mg Te Te Te Te Mg Mg Te Te Te Te Mg Mg Te Te Te Te Mg Mg Te Te Te Te Mg Mg Te Te Te Te Mg Mg Te Te Te Te Mg Mg Te Te Te Te Mg Mg Te Te Te Te Mg Mg Te Te Ta Ta Ta Ta Ta Ta Ta Ta Ta Ta Ta Ta Ta Ta Ta Ta Ta Ta Ta Ta Ta Ta Ta Ta Ta Ta Ta Ta Ta Ta Ta Ta Ta Ta Ta Ta Ta Ta Ta Ta Ta Ta Ta Ta Ta Ta Ta Ta Ta Ta Ta Ta Ta Ta Ta Ta Ta Ta Ta Ta Ta Ta Ta", "substrate_atoms": 84, "positions_from_the_learned_potential_A": [[4.35, 6.11, 6.97], [-0.82, 9.63, 6.96], [6.91, 7.02, 8.04], [-3.38, 10.53, 8.04], [-4.32, 7.76, 8.49], [0.8, 4.24, 8.49], [4.34, 4.35, 10.63], [-0.83, 7.88, 10.63], [0.04, 3.55, 11.31], [-3.57, 7.07, 11.31], [2.72, 2.72, 12.15], [0.8, 6.25, 12.15], [4.32, 6.25, 14.08], [-0.8, 9.77, 14.08], [0.0, 0.0, 14.88], [3.52, 3.52, 14.88], [-4.32, 7.84, 15.67], [0.8, 4.32, 15.67], [4.32, 4.32, 17.6], [-0.8, 7.84, 17.6], [0.0, 3.52, 18.4], [-3.52, 7.04, 18.4], [2.72, 2.72, 19.2], [0.8, 6.25, 19.2], [4.32, 6.25, 21.12], [-0.8, 9.77, 21.12], [0.0, 0.0, 21.92], [3.52, 3.52, 21.92], [-4.32, 7.84, 22.72], [0.8, 4.32, 22.72], [4.32, 4.32, 24.64], [-0.8, 7.84, 24.64], [0.0, 3.42, 25.22], [-3.54, 7.09, 25.26], [-4.31, 9.72, 26.26], [0.75, 6.16, 26.19], [3.79, 6.69, 28.75], [-1.0, 9.32, 28.88], [6.35, 7.22, 27.35], [-3.26, 10.8, 28.75], [-4.66, 8.24, 29.97], [1.1, 4.47, 29.24], [-2.69, 6.11, 6.97], [-0.82, 2.59, 6.96], [-0.14, 7.02, 8.04], [-3.38, 3.49, 8.04], [2.73, 7.76, 8.49], [0.8, 11.29, 8.49], [-2.7, 4.35, 10.63], [-0.83, 0.83, 10.63], [0.04, 10.59, 11.31], [3.48, 7.07, 11.31], [2.72, 9.77, 12.15], [-6.25, 6.25, 12.15], [-2.72, 6.25, 14.08], [-0.8, 2.72, 14.08], [0.0, 7.04, 14.88], [-3.52, 3.52, 14.88], [2.72, 7.84, 15.67], [0.8, 11.36, 15.67], [-2.72, 4.32, 17.6], [6.25, 7.84, 17.6], [0.0, 10.56, 18.4], [3.52, 7.04, 18.4], [2.72, 9.77, 19.2], [-6.25, 6.25, 19.2], [-2.72, 6.25, 21.12], [-0.8, 2.72, 21.12], [0.0, 7.04, 21.92], [-3.52, 3.52, 21.92], [2.72, 7.84, 22.72], [0.8, 11.36, 22.72], [-2.72, 4.32, 24.64], [6.25, 7.84, 24.64], [0.12, 10.64, 25.37], [3.57, 6.96, 25.2], [2.67, 9.43, 26.07], [-5.45, 5.81, 26.86], [-2.12, 5.78, 29.97], [-1.05, 2.44, 28.94], [0.89, 7.33, 28.79], [-3.28, 4.24, 27.79], [2.38, 10.16, 30.02], [-0.11, 12.79, 30.06], [2.39, 8.07, 41.04], [4.74, 8.07, 39.62], [2.4, 8.08, 37.96], [4.75, 8.08, 36.3], [2.4, 8.1, 34.7], [4.71, 8.03, 33.04], [2.44, 7.79, 31.46], [-2.3, 3.38, 41.04], [0.05, 3.38, 39.62], [-2.3, 3.38, 37.96], [0.05, 3.38, 36.3], [-2.32, 3.39, 34.66], [0.06, 3.41, 33.09], [-2.22, 3.3, 31.48], [0.04, 5.73, 41.04], [2.39, 5.73, 39.62], [0.05, 5.73, 37.96], [2.4, 5.73, 36.3], [0.01, 5.74, 34.71], [2.39, 5.71, 33.22], [0.22, 5.77, 31.51], [4.74, 5.73, 41.04], [0.05, 12.77, 39.62], [4.75, 5.73, 37.96], [0.05, 12.77, 36.3], [4.78, 5.73, 34.71], [0.01, 12.79, 33.04], [4.52, 5.68, 31.46], [0.04, 1.03, 41.04], [-4.65, 8.07, 39.62], [0.05, 1.03, 37.96], [-4.64, 8.08, 36.3], [0.05, 1.02, 34.66], [-4.65, 8.09, 33.02], [-0.04, 1.15, 31.47], [2.39, 3.38, 41.04], [-2.3, 10.42, 39.62], [2.4, 3.38, 37.96], [-2.3, 10.42, 36.3], [2.4, 3.34, 34.71], [-2.3, 10.44, 33.06], [2.37, 3.52, 31.56], [0.04, 10.42, 41.04], [2.39, 10.42, 39.62], [0.05, 10.42, 37.96], [2.4, 10.42, 36.3], [0.07, 10.44, 34.66], [2.4, 10.38, 33.02], [-0.04, 10.36, 31.44], [-4.65, 5.73, 41.04], [-2.3, 5.73, 39.62], [-4.64, 5.73, 37.96], [-2.3, 5.73, 36.3], [-4.64, 5.73, 34.62], [-2.28, 5.74, 33.02], [-4.65, 5.73, 31.45], [-2.3, 8.07, 41.04], [0.05, 8.07, 39.62], [-2.3, 8.08, 37.96], [0.05, 8.08, 36.3], [-2.31, 8.07, 34.66], [0.08, 8.08, 33.05], [-2.2, 8.22, 31.4]], "relaxed_positions_A": [[4.35, 6.11, 6.97], [-0.82, 9.63, 6.96], [6.91, 7.02, 8.04], [-3.38, 10.53, 8.04], [-4.32, 7.76, 8.49], [0.8, 4.24, 8.49], [4.34, 4.35, 10.63], [-0.83, 7.88, 10.63], [0.04, 3.55, 11.31], [-3.57, 7.07, 11.31], [2.72, 2.72, 12.15], [0.8, 6.25, 12.15], [4.32, 6.25, 14.08], [-0.8, 9.77, 14.08], [0.0, 0.0, 14.88], [3.52, 3.52, 14.88], [-4.32, 7.84, 15.67], [0.8, 4.32, 15.67], [4.32, 4.32, 17.6], [-0.8, 7.84, 17.6], [0.0, 3.52, 18.4], [-3.52, 7.04, 18.4], [2.72, 2.72, 19.2], [0.8, 6.25, 19.2], [4.32, 6.25, 21.12], [-0.8, 9.77, 21.12], [0.0, 0.0, 21.92], [3.52, 3.52, 21.92], [-4.32, 7.84, 22.72], [0.8, 4.32, 22.72], [4.32, 4.32, 24.64], [-0.8, 7.84, 24.64], [-0.15, 3.43, 25.15], [-3.49, 6.95, 25.22], [-4.36, 9.66, 26.14], [0.54, 5.97, 26.21], [3.91, 6.42, 28.92], [-1.07, 9.2, 29.08], [6.34, 7.17, 27.32], [-3.33, 10.65, 28.59], [-4.64, 8.2, 30.14], [1.08, 4.49, 29.3], [-2.69, 6.11, 6.97], [-0.82, 2.59, 6.96], [-0.14, 7.02, 8.04], [-3.38, 3.49, 8.04], [2.73, 7.76, 8.49], [0.8, 11.29, 8.49], [-2.7, 4.35, 10.63], [-0.83, 0.83, 10.63], [0.04, 10.59, 11.31], [3.48, 7.07, 11.31], [2.72, 9.77, 12.15], [-6.25, 6.25, 12.15], [-2.72, 6.25, 14.08], [-0.8, 2.72, 14.08], [0.0, 7.04, 14.88], [-3.52, 3.52, 14.88], [2.72, 7.84, 15.67], [0.8, 11.36, 15.67], [-2.72, 4.32, 17.6], [6.25, 7.84, 17.6], [0.0, 10.56, 18.4], [3.52, 7.04, 18.4], [2.72, 9.77, 19.2], [-6.25, 6.25, 19.2], [-2.72, 6.25, 21.12], [-0.8, 2.72, 21.12], [0.0, 7.04, 21.92], [-3.52, 3.52, 21.92], [2.72, 7.84, 22.72], [0.8, 11.36, 22.72], [-2.72, 4.32, 24.64], [6.25, 7.84, 24.64], [0.38, 10.48, 25.41], [3.5, 6.99, 25.23], [2.38, 9.0, 26.74], [-5.43, 5.76, 26.94], [-2.14, 5.68, 30.07], [-1.01, 2.34, 29.07], [1.06, 7.42, 28.63], [-3.16, 4.1, 27.41], [2.43, 10.11, 30.17], [-0.03, 12.73, 30.21], [2.41, 8.01, 41.24], [4.76, 8.01, 39.82], [2.41, 8.01, 38.16], [4.76, 8.01, 36.5], [2.42, 8.05, 34.86], [4.75, 8.0, 33.23], [2.5, 7.69, 31.57], [-2.29, 3.31, 41.24], [0.06, 3.31, 39.82], [-2.28, 3.32, 38.16], [0.07, 3.32, 36.5], [-2.31, 3.34, 34.85], [0.07, 3.35, 33.26], [-2.18, 3.21, 31.62], [0.06, 5.66, 41.24], [2.41, 5.66, 39.82], [0.07, 5.66, 38.16], [2.41, 5.66, 36.5], [0.02, 5.69, 34.86], [2.42, 5.65, 33.32], [0.23, 5.72, 31.63], [4.76, 5.66, 41.24], [0.06, 12.7, 39.82], [4.76, 5.66, 38.16], [0.07, 12.71, 36.5], [4.81, 5.66, 34.86], [0.05, 12.71, 33.22], [4.62, 5.63, 31.65], [0.06, 0.97, 41.24], [-4.63, 8.01, 39.82], [0.07, 0.97, 38.16], [-4.63, 8.01, 36.5], [0.09, 0.95, 34.85], [-4.62, 8.04, 33.2], [-0.05, 1.11, 31.63], [2.41, 3.31, 41.24], [-2.29, 10.36, 39.82], [2.41, 3.32, 38.16], [-2.28, 10.36, 36.5], [2.42, 3.27, 34.87], [-2.29, 10.36, 33.23], [2.36, 3.52, 31.67], [0.06, 10.36, 41.24], [2.41, 10.36, 39.82], [0.07, 10.36, 38.16], [2.41, 10.36, 36.5], [0.09, 10.38, 34.84], [2.42, 10.32, 33.19], [-0.04, 10.25, 31.58], [-4.63, 5.66, 41.24], [-2.29, 5.66, 39.82], [-4.63, 5.66, 38.16], [-2.28, 5.66, 36.5], [-4.63, 5.67, 34.82], [-2.26, 5.67, 33.2], [-4.6, 5.66, 31.63], [-2.29, 8.01, 41.24], [0.06, 8.01, 39.82], [-2.28, 8.01, 38.16], [0.07, 8.01, 36.5], [-2.3, 8.0, 34.84], [0.09, 8.02, 33.22], [-2.16, 8.12, 31.58]], "largest_force_eV_per_A": 0.078}, "notes_on_the_results": {"warnings": ["The joined cell has rearranged, moving an atom of Te in MgTe₂ by 2.3 Å, and another search could end elsewhere.", "The crystals have begun to react or mix, and the values include that. These atoms have lost at least half of their shortest bonds to their own crystal, and are bonded to the other: 1 Te of MgTe₂ (from Te to Ta)."]}, "run_times": ["structure search with the learned potential PET-MAD and D3 (147 atoms): 251 s on 16 vCPUs (AMD EPYC).", "r²SCAN+rVV10 potentials and edges of a bulk crystal in our DFT code (12 atoms): 6 s on 16 vCPUs (AMD EPYC).", "HSE06 band edges of a bulk crystal in our DFT code (12 atoms): 18 s on 16 vCPUs (AMD EPYC).", "r²SCAN+rVV10 relaxation of a slab in our DFT code, 3 runs (63 to 147 atoms): 56 to 1,011 s each on 16 vCPUs (AMD EPYC, Intel Xeon).", "r²SCAN+rVV10 single point of a slab in our DFT code (147 atoms): 292 s on 60 vCPUs (Intel Xeon).", "r²SCAN+rVV10 single point of a slab in our DFT code, 2 runs (63 to 84 atoms): 91 to 149 s each on 16 vCPUs (AMD EPYC)."]}